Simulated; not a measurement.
{"film": "amorphous In–Ga–Zn oxide (In:Ga:Zn = 5:1:3)", "defect": "one added F", "series": "Added F atoms in amorphous In–Ga–Zn oxide (In:Ga:Zn = 5:1:3), from site to site", "method": "Plane-wave PAW DFT in our DFT code, at the one k-point (¼, ¼, ¼) and at the film's own fixed lattice. r²SCAN found the structures, with the middle of a smooth cutoff at 330 eV in the searches and then at 540 eV. HSE06, DD-PBE0 and HISS are single points at those structures, at 510 eV. DD-PBE0 has 1/ε∞ = 0.255 of exact exchange, by the film's calculated ε∞, and HISS is a double range-separated hybrid. An even number of electrons was relaxed without spin, and then tested for a lower magnetic state in r²SCAN, but not in the hybrids. \"HSE06, relaxed\" is no single point, but has each structure converged again in HSE06. At each charge DFT relaxed starting structures about the site. Where a first round of those gave a form of the wanted sort, with an even number of electrons, a learned potential proposed more. The lowest form of that sort was taken, which needn't be the lowest in the cell. Where hops were searched, it then settled, step by step, into any lower minimum that it reaches with its charge kept, either over less than 0.2 eV or, if that minimum is no hop away, by a way no higher than its lowest hop. The film wasn't annealed about it. Only the ion F⁻ was searched, between the film's atoms or in the place of an O that it pushes out. The first starts lay within about 3.5 Å of the chosen O, and were followed wherever they relaxed to. A hop moves the defect by over 1.5 Å, or changes which anions are bonded to each other. It keeps its charge all the way, and in r²SCAN has a barrier back of at least 0.15 eV. Ways on which the charge leaves for a band weren't aimed at, and don't count. A move of under 2.5 Å counts only if the ion both loses a metal and gains one. Changing places with an O was hardly searched. A hop may only cross the void that it's in, and leaving that can take several times as much, so the lowest doesn't show how mobile it is. A hop's barrier is r²SCAN's highest saddle over the start, with no zero-point energy or correction for images. Where it has several, those within 0.1 eV of that one were tested too, and some lower ones, as where its prefactor is large. Its rate adds the waiting time over any of them that lengthens the wait by a quarter or more in some method. An untested one may still be the slowest. A rate is along that one way, and counts no time in any minimum but the start. A hop's end may fall further. A single hop may be undone, so these aren't the activation energies of diffusion. Climbing-image nudged elastic bands (NEBs) ran towards the likeliest neighbouring minima. A saddle was sought at each hump, and any that converged was relaxed down both sides, until saddles, or NEBs with no hump, joined the two ends, or a few rounds had run. The lowest hops found are given, with each sort of end in turn. Rates are from harmonic transition-state theory with quantum modes and no thermal expansion, times Skodje and Truhlar's tunnelling factor for a parabolic barrier. A prefactor is one saddle's rate divided by exp(−barrier/kT), so it includes the zero-point energy, which the barrier leaves out. Every method's rate has r²SCAN's prefactor, in which any other mode within 15 cm⁻¹ of zero counts as 15. The modes are the whole cell's, at the lower cutoff. Structures and charges are r²SCAN's. A way that was still unjoined after a few rounds of NEBs was dropped, unless those put it under every joined hop, in which case more were run. In, Ga and Zn count as bonded to O, F or N within 2.65, 2.35 and 2.5 Å, and to Cl within 0.35 more. Two anions are bonded within 2.1 Å, or 2.3 with Cl. A metal's count of O leaves out an added O₂. Its bond to O is broken or made if it passes that length by 0.15 Å on both sides.", "film's_making": "The film is modelled by 6 cubic, periodic and stoichiometric cells of 168 atoms, with no surface and no hydrogen of their own. A learned potential cooled each from a melt, at 10 K/ps from 1,900 to 700 K, at no pressure. 2 more of this film's cells were dropped for beginning to crystallise. r²SCAN relaxed the cells to zero pressure, though a cube keeps a shear stress of about 1 GPa, and aged them: it put a vacancy (neutral, and +2) or a proton at each O, or a hydride beside each metal atom, relaxed, undid that and relaxed again, and kept any form that was over 0.04 eV lower with no O–O or metal–metal bond. A wider search can still find lower ones. A sputtered or ALD film isn't made so, and its structure may differ.", "known_errors": "At 14 sites of seven such defects in two compositions, r²SCAN's search was repeated with about twice the starts and paths. Two, of F and Cl in an O's place, found lower starts and hadn't ended. Of the others' 14 lowest barriers, eight stayed within 0.05 eV, and six fell, by 3 to 23%, so a lower hop is often missed. Converged again in cells four times as large, in r²SCAN at the lower cutoff, 13 barriers moved by 0.06 eV (root mean square; 4% of their mean), and one of them by about 20%. Another, which moves 26 atoms, didn't converge there. At the same structures, 94 r²SCAN barriers, none of them O₂'s, differed in VASP by 0.05 eV (root mean square; 4% of their mean), and the oxide ion's by 9%. Against the RPA at the same structures, 131 barriers of F, Cl, N₂ and the oxide ion differed by 8% in r²SCAN, 4% in HSE06, 5% in DD-PBE0 and 14% in HISS (root mean squares, over their mean of 1.3 eV). These defects' prefactors weren't tested, and nor was the harmonic approximation.", "lab_check": "We know of no measured barrier or rate that is surely this defect's, so these values are unchecked.", "cell": {"atoms": "In40 Ga8 Zn24 O96", "side_Å": 12.96, "film's_density_g/cm³": 6.31}, "site": "cell 3, site 114, an O that was chosen at random, apart from its cell's others", "charges": [{"charge": "−1", "start": {"it_is": "a fluoride ion", "its_anions": [{"atom": "F", "its_metals_(and_how_many_O_each_has)": "In at 2.23 Å (5 O), In at 2.27 Å (5 O), In at 2.32 Å (4 O)", "Bader_charge_e": -0.8}]}, "search": "21 relaxations at neighbouring places, 25 NEBs and 26 saddles, some of which may be the same", "hops": [{"hop": "F moves to another place", "its_move_Å": 2.98, "its_metals": {"kept": "none", "lost": "In3", "gained": "GaZn2"}, "saddles_on_the_way": 1, "film's_change": {"furthest_move": "F by 2.98 Å", "move_over_0.5_Å": "1 F, 3 O, 1 Zn and 1 In", "bonds_broken": "1 In–O and 1 Zn–O", "bonds_made": "2 In–O and 1 Zn–O"}, "saddle": {"its_unstable_mode_moves_most": "F", "its_anions": [{"atom": "F", "its_metals_(and_how_many_O_each_has)": "Zn at 1.94 Å (3 O)", "Bader_charge_e": -0.81}], "atoms_within_3.5_Å_of_the_moving_F_xyz": "F 0.00 0.00 0.00; Zn -1.93 -0.13 0.01; Ga 0.90 1.85 -1.44; O 0.36 2.49 0.19; O -1.80 -1.34 1.53; O 0.17 -2.48 -1.14; In 0.04 -2.58 1.09; O 2.60 0.81 -1.05; O 0.64 0.65 -2.84; O -2.35 -0.98 -1.64; In 1.28 1.97 1.95; Zn -0.93 -0.49 -2.97; O -0.34 1.19 2.96; O 2.19 -1.96 1.31; In 3.28 -0.54 0.38; O -3.03 1.66 -0.17", "imaginary_wavenumber_cm⁻¹": 108}, "end": {"it_is": "a fluoride ion", "its_anions": [{"atom": "F", "its_metals_(and_how_many_O_each_has)": "Zn at 2.03 Å (4 O), Ga at 2.14 Å (5 O), Zn at 2.16 Å (4 O)", "Bader_charge_e": -0.81}]}, "end_over_the_start_eV": {"r²SCAN": 0.55, "HSE06": 0.5, "DD-PBE0": 0.51, "HISS": 0.59, "HSE06, relaxed": 0.5}, "barrier_eV": {"r²SCAN": 0.88, "HSE06": 0.84, "DD-PBE0": 0.85, "HISS": 0.93, "HSE06, relaxed": 0.83}, "barrier's_range_across_methods": {"eV": 0.1, "percent_of_their_mean": 11}, "zero-point_change_eV": -0.02, "rates": {"100 °C": {"prefactor_THz": 5.7, "log10_of_the_rate_per_second": {"r²SCAN": 0.8, "HSE06": 1.4, "DD-PBE0": 1.3, "HISS": 0.2, "HSE06, relaxed": 1.5}, "range_in_decades": 1.3}, "250 °C": {"prefactor_THz": 5.3, "log10_of_the_rate_per_second": {"r²SCAN": 4.2, "HSE06": 4.6, "DD-PBE0": 4.5, "HISS": 3.8, "HSE06, relaxed": 4.7}, "range_in_decades": 0.9}, "400 °C": {"prefactor_THz": 5.1, "log10_of_the_rate_per_second": {"r²SCAN": 6.1, "HSE06": 6.4, "DD-PBE0": 6.4, "HISS": 5.8, "HSE06, relaxed": 6.5}, "range_in_decades": 0.7}}}, {"hop": "F moves to another place", "its_move_Å": 2.9, "its_metals": {"kept": "none", "lost": "In3", "gained": "InZn2"}, "saddles_on_the_way": 2, "film's_change": {"furthest_move": "F by 2.90 Å", "move_over_0.5_Å": "1 F, 7 O, 2 Zn and 1 In", "bonds_broken": "5 In–O and 2 Zn–O", "bonds_made": "4 In–O and 2 Zn–O"}, "saddle": {"its_unstable_mode_moves_most": "F", "its_anions": [{"atom": "F", "its_metals_(and_how_many_O_each_has)": "Zn at 2.14 Å (4 O), In at 2.31 Å (5 O), Zn at 2.48 Å (5 O)", "Bader_charge_e": -0.81}], "atoms_within_3.5_Å_of_the_moving_F_xyz": "F 0.00 0.00 0.00; Zn -2.04 0.31 0.55; In 1.95 0.42 1.17; O -1.68 -1.72 0.23; Zn 1.68 0.51 -1.75; O 1.54 1.93 -0.23; O 1.04 -1.05 2.27; O -0.44 1.63 -2.13; O -1.15 2.35 0.86; O 2.55 -0.97 -0.40; Ga -0.20 2.80 -0.71; Zn 1.51 -2.41 0.61; In -1.06 -1.80 2.23; In -0.22 -1.99 -2.41; Zn -2.14 0.66 -2.25", "imaginary_wavenumber_cm⁻¹": 87}, "end": {"it_is": "a fluoride ion", "its_anions": [{"atom": "F", "its_metals_(and_how_many_O_each_has)": "Zn at 2.03 Å (4 O), In at 2.12 Å (4 O), Zn at 2.47 Å (5 O)", "Bader_charge_e": -0.78}]}, "end_over_the_start_eV": {"r²SCAN": 0.4, "HSE06": 0.29, "DD-PBE0": 0.29, "HISS": 0.19, "HSE06, relaxed": 0.28}, "barrier_eV": {"r²SCAN": 1.13, "HSE06": 1.07, "DD-PBE0": 1.08, "HISS": 1.08, "HSE06, relaxed": 1.06}, "barrier's_range_across_methods": {"eV": 0.07, "percent_of_their_mean": 6}, "zero-point_change_eV": 0.01, "rates": {"100 °C": {"prefactor_THz": 2.3, "log10_of_the_rate_per_second": {"r²SCAN": -2.9, "HSE06": -2.1, "DD-PBE0": -2.2, "HISS": -2.2, "HSE06, relaxed": -1.9}, "range_in_decades": 0.9}, "250 °C": {"prefactor_THz": 2.4, "log10_of_the_rate_per_second": {"r²SCAN": 1.5, "HSE06": 2.1, "DD-PBE0": 2.0, "HISS": 2.0, "HSE06, relaxed": 2.2}, "range_in_decades": 0.7}, "400 °C": {"prefactor_THz": 2.5, "log10_of_the_rate_per_second": {"r²SCAN": 3.9, "HSE06": 4.4, "DD-PBE0": 4.3, "HISS": 4.3, "HSE06, relaxed": 4.5}, "range_in_decades": 0.5}}}], "barriers_of_the_other_hops_that_were_found,_in_r²SCAN_at_the_lower_cutoff_eV": [1.22, 1.29, 1.57], "notes": ["r²SCAN's search also met a minimum 0.28 eV under the start, with the defect 6.4 Å away and 7 of the atoms moved by over 0.5 Å."]}], "note_on_the_runs": "A run of rough relaxations has up to four, with the time of all and the steps of the longest.", "run_times": ["rough r²SCAN relaxations of a search, in our DFT code, 6 runs (169 atoms): 460 to 1,070 s each on 4 vCPUs (AMD EPYC, Intel Xeon).", "rough r²SCAN bands, with their saddles and descents, in our DFT code, 25 runs (169 atoms): 193 to 11,414 s each on 4 vCPUs (AMD EPYC, Intel Xeon).", "r²SCAN saddle search and single point, in our DFT code, 2 runs (169 atoms): 284 s each on 8 vCPUs (AMD EPYC).", "single points in HSE06, DD-PBE0, HISS, with the search for lower states, in our DFT code, 4 runs (169 atoms): 42 to 50 s each on one H100.", "HSE06 saddle search and single point, in our DFT code, 2 runs (169 atoms): 32 to 47 s each on one H100.", "r²SCAN relaxation and single point, in our DFT code, 2 runs (169 atoms): 239 to 251 s each on 8 vCPUs (AMD EPYC).", "HSE06 relaxation and single point, in our DFT code, 2 runs (169 atoms): 22 to 27 s each on one H100.", "the whole cell's rough r²SCAN force constants, by finite differences, in our DFT code, 3 runs (169 atoms): 214 to 225 s each on one H100."]}